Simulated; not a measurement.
{"formula": "V4MnSi3", "space_group": "I4/mcm", "property": "altermagnetism and spin splitting", "method": {"name": "r²SCAN", "program": "dft", "known_error": "Its classing of a given order agreed with a second analysis for all 137 antiferromagnets in our tests, so it is as sure as the calculated order and structure."}, "notes": ["In the calculated order, spins are opposed in half of the Mn–Mn pairs at 2.35 Å. The real crystal's pattern can be another.", "The remaining notes are on the crystal's structure and ground state.", "r²SCAN can give a metal moments that are too large, or that the real one lacks, and can choose the wrong order."], "caution": "The crystal's structure or ground state is in some doubt; see the notes after the results.", "structure": {"cell": {"a": 9.29, "c": 4.699}, "sites": [["V", "16k", 0.0785, 0.2233, 0], ["Mn", "4b", 0, 0.5, 0.25], ["Si", "4a", 0, 0, 0.25], ["Si", "8h", 0.1619, 0.6619, 0]], "relaxed_in": "r²SCAN", "starting_structure": "a guess, made by putting other elements into a known structure and scaling its cell"}, "values": {"is_altermagnet": false, "largest_spin_moment_within_a_sphere_μB": 2.45}, "ground_state": {"method": "r²SCAN", "program": "dft", "energy_above_hull_meV_per_atom": 6, "magnetic_order": "antiferromagnetic"}, "notes_on_the_results": {"notes": ["It isn't an altermagnet, since a translation takes one spin's atoms to the other's, which makes the two spins' bands the same at every k-point. None of the orders that were searched is one.", "The remaining notes are on the crystal's structure and ground state.", "A non-collinear magnetic order, of which none was calculated, is likely to be lower.", "In its magnetic order, a distortion shifts atoms by up to 0.03 Å, which is averaged out in the structure that is given."]}}